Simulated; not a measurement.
{"material": "amorphous Si₈₆Y₁₄ oxynitride with 9% N", "family": "silicate, aluminate and oxynitride glasses", "design": {"Al": 0, "Mg": 0, "Sr": 0, "La": 0, "Y": 14, "Sc": 0, "Ta": 0, "Ti": 0, "nitrogen": 9}, "nominal_atomic_percent": {"Si": 30.21, "Y": 4.92, "O": 59.03, "N": 5.84}, "method": "One small cell of this glass, which a learned potential quenched from the melt. r²SCAN in the DFT code relaxed the atoms without spin, in a cell whose volume the potential had set, and HSE06 was run on the result. A gap lies between a cell's highest filled and lowest empty levels at Γ, so tail and defect states count. The formation energy is from the elements' crystals and O₂ and N₂ molecules, with no correction. The quench is many orders of magnitude faster than any real melt's, and the glass has no hydrogen or pores, so a deposited film may be denser or lighter. This composition may crystallise, unmix or lose nitrogen when it is really melted.", "check_against_measurements": "None of these values has been checked against measurements.", "atoms_in_the_cell": {"N": 4, "O": 46, "Si": 23, "Y": 4}, "shows_crystalline_order": false, "formation_energy_ev_per_atom": -2.845, "r2scan_gap_ev": 4.259, "hse06_gap_ev": 5.244, "relaxation": {"converged": true, "steps": 10, "energy_change_ev": -0.106, "largest_force_left_ev_per_angstrom": 0.013}, "structure_from_the_learned_potential": {"cubic_cell_side_angstrom": 10.307, "positions_angstrom": {"N": [[0.999, 0.283, 7.7], [9.042, 4.419, 5.637], [2.945, 7.68, 3.398], [2.849, 9.667, 5.377]], "O": [[1.531, 3.039, 7.226], [7.742, 6.798, 0.954], [5.52, 5.532, 0.159], [8.3, 4.38, 0.211], [7.851, 8.53, 5.455], [3.74, 3.56, 8.533], [10.261, 5.882, 1.081], [8.499, 4.972, 2.827], [5.431, 7.486, 1.883], [5.537, 8.136, 4.383], [3.755, 3.481, 5.797], [3.714, 3.248, 2.413], [9.526, 7.06, 7.052], [4.77, 0.776, 0.547], [8.776, 1.993, 9.626], [3.486, 10.086, 2.483], [1.784, 3.932, 0.888], [2.086, 6.112, 5.64], [4.98, 9.443, 7.31], [1.501, 8.351, 9.137], [6.354, 2.671, 0.069], [7.507, 3.625, 7.998], [6.071, 7.937, 9.473], [6.027, 7.146, 6.888], [7.046, 2.594, 5.477], [2.141, 0.338, 0.008], [9.852, 9.917, 9.868], [6.246, 1.683, 2.671], [0.654, 5.028, 8.964], [9.966, 1.192, 1.531], [3.633, 8.614, 0.316], [1.224, 2.393, 3.079], [2.491, 6.219, 0.107], [4.34, 5.77, 3.888], [3.593, 1.287, 7.207], [0.203, 8.982, 5.545], [3.811, 7.304, 8.361], [1.117, 9.984, 3.23], [7.487, 0.337, 0.8], [0.939, 1.205, 5.471], [1.874, 4.974, 3.293], [5.139, 0.806, 5.121], [9.269, 2.13, 6.963], [9.191, 0.992, 3.904], [9.528, 6.805, 4.426], [7.047, 6.023, 4.726]], "Si": [[1.316, 10.014, 6.066], [3.469, 10.135, 0.852], [1.057, 9.918, 9.265], [0.519, 1.779, 6.942], [1.121, 5.274, 0.138], [0.235, 1.066, 3.052], [8.686, 5.522, 1.289], [2.115, 3.583, 2.491], [7.735, 3.227, 9.565], [2.665, 6.113, 4.166], [6.217, 1.329, 1.092], [6.172, 6.947, 0.502], [4.64, 7.299, 3.264], [9.397, 7.854, 5.695], [2.848, 7.605, 9.628], [9.015, 0.752, 0.335], [8.575, 5.45, 4.402], [6.593, 7.421, 5.405], [3.234, 2.888, 7.183], [8.161, 3.254, 6.477], [5.255, 7.996, 8.047], [4.182, 0.12, 6.227], [2.571, 9.351, 3.642]], "Y": [[0.514, 5.321, 6.876], [4.219, 3.939, 0.192], [5.097, 3.098, 4.263], [7.243, 0.582, 4.442]]}}, "structure_relaxed_by_dft": {"cubic_cell_side_angstrom": 10.307, "positions_angstrom": {"N": [[1.022, 0.298, 7.677], [9.043, 4.439, 5.667], [2.945, 7.697, 3.391], [2.836, 9.697, 5.36]], "O": [[1.531, 3.052, 7.189], [7.737, 6.815, 0.962], [5.477, 5.573, 0.197], [8.254, 4.39, 0.239], [7.849, 8.551, 5.456], [3.734, 3.581, 8.496], [10.246, 5.862, 1.098], [8.479, 4.998, 2.846], [5.464, 7.528, 1.914], [5.51, 8.123, 4.431], [3.746, 3.457, 5.761], [3.711, 3.241, 2.398], [9.529, 7.102, 7.074], [4.812, 0.694, 0.52], [8.816, 2.021, 9.651], [3.495, 10.117, 2.488], [1.792, 3.928, 0.879], [2.095, 6.139, 5.626], [4.946, 9.426, 7.313], [1.526, 8.359, 9.088], [6.36, 2.641, 0.074], [7.515, 3.62, 8.013], [6.065, 7.973, 9.494], [6.058, 7.157, 6.928], [7.053, 2.574, 5.502], [2.169, 0.32, 0.002], [9.874, 9.925, 9.831], [6.253, 1.615, 2.658], [0.581, 4.96, 8.98], [10.001, 1.176, 1.518], [3.611, 8.571, 0.348], [1.226, 2.401, 3.076], [2.438, 6.209, 0.08], [4.325, 5.768, 3.843], [3.585, 1.286, 7.203], [0.184, 9.01, 5.538], [3.821, 7.274, 8.385], [1.112, 9.986, 3.222], [7.528, 0.316, 0.77], [0.925, 1.224, 5.452], [1.869, 4.981, 3.285], [5.139, 0.777, 5.122], [9.272, 2.123, 6.975], [9.191, 0.998, 3.884], [9.544, 6.807, 4.454], [7.066, 6.055, 4.759]], "Si": [[1.301, 10.04, 6.042], [3.485, 10.104, 0.854], [1.081, 9.919, 9.239], [0.527, 1.795, 6.925], [1.084, 5.245, 0.127], [0.246, 1.076, 3.047], [8.67, 5.531, 1.305], [2.118, 3.595, 2.483], [7.743, 3.223, 9.575], [2.663, 6.118, 4.156], [6.241, 1.28, 1.074], [6.17, 6.975, 0.517], [4.637, 7.309, 3.277], [9.396, 7.864, 5.708], [2.837, 7.588, 9.629], [9.05, 0.751, 0.32], [8.583, 5.466, 4.422], [6.592, 7.436, 5.437], [3.225, 2.881, 7.162], [8.171, 3.257, 6.487], [5.247, 7.992, 8.063], [4.169, 0.118, 6.231], [2.567, 9.361, 3.632]], "Y": [[0.508, 5.371, 6.889], [4.206, 3.942, 0.16], [5.066, 2.993, 4.252], [7.283, 0.567, 4.469]]}}, "run_times": ["a learned potential's quench at 7 K/ps in LAMMPS, 4 melts to a run, 4 runs (399 to 401 atoms): 3,589 to 6,549 s each on 4 vCPUs (AMD EPYC).", "a learned potential's quench of 6 small cells in LAMMPS (80 atoms): 354 s on 4 vCPUs (AMD EPYC).", "r²SCAN relaxation, 6 runs (77 to 82 atoms): 34 to 54 s each on 16 vCPUs (Intel Xeon).", "r²SCAN single point, 6 runs (77 to 82 atoms): 6 to 10 s each on 16 vCPUs (Intel Xeon).", "HSE06 single point, 6 runs (77 to 82 atoms): 14 to 32 s each on 16 vCPUs (Intel Xeon)."]}